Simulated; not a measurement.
{"material": "C2/c Bi₂Ti₄O₁₁(100) on F-43m AlP(100)", "family": "junctions of semiconductors and insulators", "design": {"substrate": "AlP", "film": "Bi2Ti4O11", "fit": 1}, "method": "One abrupt interface between two stoichiometric slabs in vacuum, at 0 K, with the film strained to the substrate. Indices are on the axes of each space group's standard setting. Each crystal was relaxed beforehand in r²SCAN+rVV10 in VASP. The learned potential PET-MAD ranked its faces and endings, and with D3 chose the arrangement, and but for magnetic metals and some other magnets set the film's thinning and inner displacements and each slab's far face, which DFT holds as they are. r²SCAN+rVV10 in our DFT code (PAW, 480 eV, dipole correction) relaxed up to 6 Å on each side of the interface, and the same atoms of each slab alone, for up to three pairs of endings. The values are those of the pair with the highest work of separation less the cost of its two cuts, which is the potential's less what the bare slabs gain in DFT. Band edges are those of the unstrained bulk crystals in HSE06, plus any spin–orbit shift from r²SCAN in VASP, lined up by the atoms' potentials in each slab's middle, and followed to the interface along any field there.", "check_against_measurements": {"summary": "The valence offsets were compared with published measurements on 103 pairs, whatever face was measured, and the conduction offsets on 40, many of them derived from measured gaps. They were 0.91 and 0.93 eV off (root mean square). Half of the valence offsets were within 0.38 eV, but 19 missed by over 1 eV, and the worst by 3.9 eV. Sorted afterwards, those with a face that is said to be made neutral by a partly filled plane, or with a warning of a field, did no better than predicting no change, and those with a gap of over 6 eV were about 1.2 eV off. The work and the dipole are unchecked. About a fifth of the library was added after this comparison: most of its magnets, ordered alloys and semimetals, every crystal of over 24 atoms, and those with Pr, Nd or a noble gas.", "properties": {"valence offset": {"bar": "missed, with a mean error in a change of 0.92 eV, against a bar of 0.35 and 1.76 for predicting no change", "least_change_taken_as_resolved": "0.95 eV"}, "conduction offset": {"bar": "missed, with a mean error in a change of 0.70 eV, against a bar of 0.35 and 1.42 for predicting no change", "least_change_taken_as_resolved": "0.95 eV"}}}, "known_limit": "Our DFT code often warns that a k-mesh, which is shifted off Γ, lacks the crystal's symmetry. For 107 bulk crystals with that warning, the HSE06 gaps were within 0.1 eV of VASP's. Its effect on the slabs is untested.", "warnings": ["Only those faces of Bi₂Ti₄O₁₁ that have small cells were tried, so it may have one of lower energy.", "Nothing tests how far the two crystals would react in time, or whether this interface could be grown. Other faces, endings or oxygen contents can give very different values."], "caution": "Some of these results are doubtful; see the notes after them.", "substrate": {"formula": "AlP", "space_group": "F-43m", "lattice_lengths_A": [5.464, 5.464, 5.464], "face": "(100)", "cells_in_the_ending": 2, "outer_planes_before_relaxing": "Al, P₂ at 1.4 Å, Al₂ at 2.7 Å", "on_the_relaxed_bare_face": "each element's outermost atom lies at a depth of 0.0 Å for Al and 0.0 Å for P", "hse06_gap_eV": 2.27, "r2scan_rvv10_gap_without_spin_orbit_coupling_eV": 1.86, "spin_orbit_coupling_included": false, "bare_ionisation_energy_eV": 6.12, "bare_electron_affinity_eV": 3.85}, "film": {"formula": "Bi2Ti4O11", "space_group": "C2/c", "lattice_lengths_A": [14.6, 3.801, 14.941], "face": "(100)", "cells_in_the_ending": 1, "outer_planes_before_relaxing": "BiO, O at 0.8 Å, O at 1.3 Å, BiO at 2.1 Å (the cut goes through a plane of Bi₂O₂, and leaves it partly filled, with BiO)", "on_the_relaxed_bare_face": "each element's outermost atom lies at a depth of 0.0 Å for O, 0.1 Å for Bi and 2.4 Å for Ti", "note": "The lattice lengths are the unstrained crystal's, and the bare levels the strained film's.", "hse06_gap_eV": 3.56, "r2scan_rvv10_gap_without_spin_orbit_coupling_eV": 2.52, "spin_orbit_coupling_included": true, "bare_ionisation_energy_eV": 7.02, "bare_electron_affinity_eV": 3.46}, "fit": "2 cells of Bi₂Ti₄O₁₁(100) on 8 of AlP(100), with [010] along [01-1], in 119.4 Å² and 316 atoms; the film is strained by +3.4% and +1.6% in the plane and −1.5% along its normal", "values": {"valence_offset_eV": -1.75, "conduction_offset_eV": -0.46, "work_of_separation_J_per_m2": 1.39, "shortest_distance_across_A": 1.73, "interface_dipole_eV": -0.84, "alignment": "staggered (type II), with the lower conduction edge in Bi₂Ti₄O₁₁ and the higher valence edge in AlP"}, "standard_errors": {}, "definitions": {"valence_offset_eV": "The film's valence edge less the substrate's.", "conduction_offset_eV": "The film's conduction edge less the substrate's.", "work_of_separation_J_per_m2": "The energy to part the interface into two relaxed slabs, with the film still strained.", "shortest_distance_across_A": "The shortest distance between an atom of the substrate and one of the film.", "interface_dipole_eV": "How far joining raises the film's levels against the substrate's, from where a common vacuum level puts them."}, "search": ["the learned potential PET-MAD, with D3's dispersion, relaxed 32 placings of 2 pairs of endings, and has a work of separation of 0.88 J/m² for this one", "AlP(100) is made neutral by a partly filled outer plane, and ends, before relaxing and in 2 cells of its face, in Al, P₂ at 1.4 Å, Al₂ at 2.7 Å", "Bi₂Ti₄O₁₁ ends, before relaxing and in one cell of its face, in BiO, O at 0.8 Å, O at 1.3 Å, BiO at 2.1 Å (the cut goes through a plane of Bi₂O₂, and leaves it partly filled, with BiO)"], "other_endings": ["in the same DFT with AlP ending in P, Al₂ at 1.4 Å, P₂ at 2.7 Å, which ranks 1.07 J/m² behind: valence offset −0.59 eV, conduction offset +0.71 eV, dipole −0.95 eV and work of separation 0.62 J/m², with a bare ionisation energy of 7.38 eV for AlP and O–P nearest across (its joined cell's furthest atom, of P, moved 2.31 Å; less sure, for states deep in a bare slab's gap and a rearranged joined cell)"], "bonding": "shortest distance across 1.73 Å (O–Al, the film's atom first); contacts within 1.17 times their covalent radii and 0.7 Å of both atoms' shortest: O–Al 4.2 per nm² at 1.73–1.84 Å, Bi–P 3.3 per nm² at 2.61–2.67 Å", "structure": {"cell_A": [[0.0, 7.727, 0.0], [-15.453, 0.0, 0.0], [0.0, 0.0, 56.0]], "symbols": "Al P P Al Al P P Al Al P P Al Al P P Al Al P P Al Al P P Al Al P P Al Al P P Al Al P P Al Al P P Al Al P P Al Al P P Al Al P P Al Al P P Al Al P P Al Al P P Al Al P P Al Al P P Al Al P P Al Al P P Al Al P P Al Al P P Al Al P P Al Al P P Al Al P P Al Al P P Al Al P P Al Al P P Al Bi O O O O Bi Ti Ti O O O O Ti Ti O O O O O O Ti Ti O O O O Ti Ti Bi Bi O O O O O O O O Bi Bi Ti Ti O O O O Ti Ti O O O O O O Ti Ti O O O O Ti Ti Bi Bi O O O O O O O O Bi Bi Ti Ti O O O O Ti Ti O O O O O O Ti Ti O O O O Ti Ti Bi O O O O Bi Bi O O O O Bi Ti Ti O O O O Ti Ti O O O O O O Ti Ti O O O O Ti Ti Bi Bi O O O O O O O O Bi Bi Ti Ti O O O O Ti Ti O O O O O O Ti Ti O O O O Ti Ti Bi Bi O O O O O O O O Bi Bi Ti Ti O O O O Ti Ti O O O O O O Ti Ti O O O O Ti Ti Bi O O O O Bi", "substrate_atoms": 112, "positions_from_the_learned_potential_A": [[-5.79, 1.93, 7.1], [-9.66, 3.62, 7.07], [-5.79, 4.12, 7.08], [-7.73, 0.0, 8.48], [-7.73, 3.86, 8.49], [-7.74, 5.79, 9.87], [-7.71, 1.93, 9.88], [-9.66, 5.8, 11.25], [-9.66, 1.93, 11.23], [-9.66, 3.86, 12.6], [-5.8, 3.86, 12.6], [-11.59, 3.86, 13.97], [-7.73, 3.86, 13.97], [-7.73, 5.8, 15.33], [-7.73, 1.93, 15.33], [-5.8, 1.93, 16.7], [-9.66, 1.93, 16.7], [-9.66, 3.86, 18.07], [-5.8, 3.86, 18.07], [-11.59, 3.83, 19.45], [-7.74, 3.86, 19.5], [-7.74, 5.77, 20.93], [-7.77, 1.93, 20.91], [-9.75, 5.79, 22.33], [-9.8, 1.84, 22.34], [-9.86, 3.81, 23.69], [-5.49, 3.84, 23.61], [-7.68, 3.78, 23.35], [-9.65, 5.8, 7.1], [-13.52, 7.48, 7.07], [-9.66, 0.25, 7.08], [-11.59, 3.86, 8.48], [-11.59, 7.72, 8.49], [-11.61, 1.93, 9.87], [-11.57, 5.79, 9.88], [-13.52, 1.93, 11.25], [-13.52, 5.79, 11.23], [-13.52, 0.0, 12.6], [-9.66, 0.0, 12.6], [0.0, 0.0, 13.97], [-11.59, 0.0, 13.97], [-11.59, 1.93, 15.33], [-11.59, 5.8, 15.33], [-9.66, 5.8, 16.7], [-13.52, 5.8, 16.7], [-13.52, 0.0, 18.07], [-9.66, 0.0, 18.07], [-15.44, 0.01, 19.42], [-11.58, 7.72, 19.43], [-11.59, 1.89, 20.78], [-11.53, 5.78, 20.73], [-13.49, 1.88, 22.21], [-13.41, 5.81, 22.13], [-13.77, 7.67, 23.55], [-9.69, 7.67, 23.75], [-11.79, 7.39, 24.66], [-13.52, 1.93, 7.1], [-1.93, 3.62, 7.07], [-13.52, 4.12, 7.08], [-15.45, 0.0, 8.48], [-0.0, 3.86, 8.49], [-0.02, 5.79, 9.87], [-15.44, 1.93, 9.88], [-1.93, 5.8, 11.25], [-1.93, 1.93, 11.23], [-1.93, 3.86, 12.6], [-13.52, 3.86, 12.6], [-3.86, 3.86, 13.97], [0.0, 3.86, 13.97], [0.0, 5.8, 15.33], [0.0, 1.93, 15.33], [-13.52, 1.93, 16.7], [-1.93, 1.93, 16.7], [-1.93, 3.86, 18.07], [-13.52, 3.86, 18.07], [-3.88, 3.88, 19.41], [-15.45, 3.88, 19.43], [-15.44, 5.82, 20.78], [-15.39, 1.94, 20.74], [-2.0, 5.93, 22.03], [-1.89, 2.0, 22.0], [-1.92, 3.94, 23.31], [-13.14, 3.85, 23.46], [-15.21, 4.4, 23.91], [-1.93, 5.8, 7.1], [-5.79, 7.48, 7.07], [-1.93, 0.25, 7.08], [-3.86, 3.86, 8.48], [-3.86, 7.72, 8.49], [-3.88, 1.93, 9.87], [-3.85, 5.79, 9.88], [-5.79, 1.93, 11.25], [-5.8, 5.79, 11.23], [-5.8, 0.0, 12.6], [-1.93, 0.0, 12.6], [-7.73, 0.0, 13.97], [-3.86, 0.0, 13.97], [-3.86, 1.93, 15.33], [-3.86, 5.8, 15.33], [-1.93, 5.8, 16.7], [-5.8, 5.8, 16.7], [-5.8, 0.0, 18.07], [-1.93, 0.0, 18.07], [-7.73, 7.71, 19.51], [-3.87, 0.02, 19.4], [-3.88, 1.94, 20.73], [-3.92, 5.82, 20.73], [-5.74, 1.89, 22.21], [-5.72, 5.85, 22.28], [-6.1, 0.03, 23.65], [-2.06, 0.12, 23.39], [-4.09, 0.43, 24.54], [-5.29, 0.57, 48.81], [-6.71, 6.69, 48.93], [-3.8, 6.84, 48.13], [-9.33, 1.1, 47.75], [-6.26, 0.93, 46.95], [-7.79, 6.41, 47.13], [-10.64, 0.98, 46.47], [-3.28, 6.78, 46.39], [-3.52, 1.01, 46.26], [-11.13, 6.82, 46.52], [-12.57, 1.02, 45.66], [-4.91, 6.8, 45.4], [-5.12, 0.99, 45.1], [-12.73, 6.82, 45.18], [-9.49, 1.02, 45.11], [-1.66, 6.81, 45.45], [-6.83, 1.14, 44.37], [-14.46, 6.78, 44.52], [-11.8, 6.8, 43.67], [-4.19, 1.02, 43.57], [-0.78, 6.82, 43.9], [-8.46, 1.01, 43.57], [-8.72, 6.82, 43.28], [-1.07, 1.01, 43.47], [-2.42, 6.8, 42.46], [-10.15, 1.03, 42.46], [-10.44, 6.91, 42.36], [-2.71, 0.98, 42.36], [-5.78, 6.41, 41.86], [-13.51, 1.42, 41.87], [-15.03, 6.85, 41.8], [-7.31, 0.97, 41.79], [-12.04, 6.74, 41.1], [-4.31, 1.07, 41.1], [-9.56, 6.87, 40.57], [-1.84, 0.96, 40.57], [-6.58, 6.77, 39.87], [-14.3, 1.05, 39.87], [-0.37, 7.2, 39.81], [-8.1, 0.61, 39.8], [-11.16, 6.71, 39.32], [-3.45, 1.04, 39.32], [-3.73, 6.81, 39.21], [-11.45, 1.0, 39.21], [-12.89, 6.78, 38.35], [-5.17, 1.01, 38.35], [-5.42, 6.78, 38.02], [-13.16, 0.99, 38.02], [-9.78, 6.82, 38.03], [-2.06, 1.01, 38.03], [-7.14, 6.91, 37.24], [-14.87, 0.89, 37.25], [-12.23, 0.99, 36.46], [-4.49, 6.81, 36.46], [-1.14, 1.04, 36.47], [-8.86, 6.83, 36.47], [-9.12, 1.03, 36.14], [-1.38, 6.81, 36.14], [-2.82, 1.01, 35.29], [-10.56, 6.82, 35.29], [-10.85, 1.11, 35.18], [-3.11, 6.77, 35.18], [-6.19, 0.62, 34.68], [-13.91, 7.21, 34.7], [-15.44, 1.06, 34.62], [-7.72, 6.77, 34.61], [-12.44, 0.95, 33.92], [-4.72, 6.86, 33.92], [-9.97, 1.07, 33.39], [-2.24, 6.75, 33.39], [-6.98, 0.97, 32.69], [-14.71, 6.85, 32.7], [-0.78, 1.41, 32.63], [-8.51, 6.41, 32.62], [-11.57, 0.91, 32.14], [-3.85, 6.84, 32.14], [-4.19, 1.0, 31.98], [-11.82, 6.78, 31.98], [-13.26, 0.98, 31.15], [-5.57, 6.79, 31.09], [-5.87, 0.97, 30.77], [-13.52, 6.8, 30.84], [-10.2, 1.03, 30.82], [-2.44, 6.94, 30.86], [-7.55, 1.01, 29.99], [-15.24, 6.74, 30.26], [-12.68, 6.75, 29.14], [-4.89, 1.0, 29.13], [-1.41, 6.86, 29.39], [-9.3, 1.01, 29.32], [-9.47, 6.77, 28.82], [-1.59, 1.03, 28.85], [-3.03, 6.85, 28.14], [-10.85, 1.0, 28.04], [-11.25, 6.79, 27.99], [-3.48, 0.99, 28.1], [-14.43, 1.48, 27.61], [-0.14, 6.59, 27.74], [-11.99, 6.85, 26.31], [-3.66, 1.0, 26.17], [-0.27, 1.15, 25.99], [-1.33, 6.99, 25.9], [-5.29, 4.43, 48.81], [-6.71, 2.83, 48.93], [-3.8, 2.98, 48.13], [-9.33, 4.96, 47.75], [-6.26, 4.8, 46.95], [-7.79, 2.55, 47.13], [-10.64, 4.84, 46.47], [-3.28, 2.92, 46.39], [-3.52, 4.87, 46.26], [-11.13, 2.96, 46.52], [-12.57, 4.88, 45.66], [-4.91, 2.94, 45.4], [-5.12, 4.85, 45.1], [-12.73, 2.96, 45.18], [-9.49, 4.88, 45.11], [-1.66, 2.95, 45.45], [-6.83, 5.0, 44.37], [-14.46, 2.91, 44.52], [-11.8, 2.94, 43.67], [-4.19, 4.88, 43.57], [-0.78, 2.95, 43.9], [-8.46, 4.88, 43.57], [-8.72, 2.96, 43.28], [-1.07, 4.88, 43.47], [-2.42, 2.94, 42.46], [-10.15, 4.89, 42.46], [-10.44, 3.04, 42.36], [-2.71, 4.84, 42.36], [-5.78, 2.55, 41.86], [-13.51, 5.28, 41.87], [-15.03, 2.99, 41.8], [-7.31, 4.84, 41.79], [-12.04, 2.88, 41.1], [-4.31, 4.93, 41.1], [-9.56, 3.01, 40.57], [-1.84, 4.82, 40.57], [-6.58, 2.9, 39.87], [-14.3, 4.92, 39.87], [-0.37, 3.34, 39.81], [-8.1, 4.48, 39.8], [-11.16, 2.84, 39.32], [-3.45, 4.9, 39.32], [-3.73, 2.95, 39.21], [-11.45, 4.86, 39.21], [-12.89, 2.92, 38.35], [-5.17, 4.87, 38.35], [-5.42, 2.92, 38.02], [-13.16, 4.86, 38.02], [-9.78, 2.96, 38.03], [-2.06, 4.87, 38.03], [-7.14, 3.04, 37.24], [-14.87, 4.76, 37.25], [-12.23, 4.86, 36.46], [-4.49, 2.94, 36.46], [-1.14, 4.91, 36.47], [-8.86, 2.97, 36.47], [-9.12, 4.9, 36.14], [-1.38, 2.94, 36.14], [-2.82, 4.87, 35.29], [-10.56, 2.96, 35.29], [-10.85, 4.98, 35.18], [-3.11, 2.91, 35.18], [-6.19, 4.48, 34.68], [-13.91, 3.35, 34.7], [-15.44, 4.92, 34.62], [-7.72, 2.9, 34.61], [-12.44, 4.81, 33.92], [-4.72, 3.0, 33.92], [-9.97, 4.94, 33.39], [-2.24, 2.89, 33.39], [-6.98, 4.83, 32.69], [-14.71, 2.99, 32.7], [-0.78, 5.27, 32.63], [-8.51, 2.55, 32.62], [-11.57, 4.78, 32.14], [-3.85, 2.97, 32.14], [-4.08, 4.86, 31.9], [-11.86, 2.92, 32.05], [-13.3, 4.86, 31.18], [-5.57, 2.94, 31.09], [-5.86, 4.84, 30.68], [-13.56, 2.94, 30.95], [-10.23, 4.83, 30.8], [-2.43, 2.78, 30.87], [-7.58, 4.88, 29.99], [-15.22, 2.75, 30.15], [-12.57, 2.95, 29.36], [-4.98, 4.87, 29.07], [-1.46, 2.97, 29.41], [-9.31, 4.8, 29.3], [-9.42, 2.91, 28.84], [-1.8, 4.88, 29.22], [-3.03, 2.91, 28.12], [-10.89, 4.8, 27.97], [-11.41, 2.91, 28.01], [-3.4, 4.94, 28.2], [-14.22, 5.04, 27.26], [-0.15, 3.35, 27.58], [-12.73, 2.67, 26.77], [-3.06, 4.88, 26.41], [-15.39, 5.24, 25.44], [-2.04, 3.04, 25.9]], "relaxed_positions_A": [[-5.79, 1.93, 7.1], [-9.66, 3.62, 7.07], [-5.79, 4.12, 7.08], [-7.73, 0.0, 8.48], [-7.73, 3.86, 8.49], [-7.74, 5.79, 9.87], [-7.71, 1.93, 9.88], [-9.66, 5.8, 11.25], [-9.66, 1.93, 11.23], [-9.66, 3.86, 12.6], [-5.8, 3.86, 12.6], [-11.59, 3.86, 13.97], [-7.73, 3.86, 13.97], [-7.73, 5.8, 15.33], [-7.73, 1.93, 15.33], [-5.8, 1.93, 16.7], [-9.66, 1.93, 16.7], [-9.66, 3.86, 18.07], [-5.8, 3.86, 18.07], [-11.58, 3.84, 19.43], [-7.73, 3.83, 19.47], [-7.75, 5.73, 20.96], [-7.74, 1.91, 20.99], [-9.83, 5.78, 22.36], [-9.87, 1.84, 22.38], [-9.84, 3.82, 23.72], [-5.58, 3.81, 23.32], [-7.8, 3.78, 22.85], [-9.65, 5.8, 7.1], [-13.52, 7.48, 7.07], [-9.66, 0.25, 7.08], [-11.59, 3.86, 8.48], [-11.59, 7.72, 8.49], [-11.61, 1.93, 9.87], [-11.57, 5.79, 9.88], [-13.52, 1.93, 11.25], [-13.52, 5.79, 11.23], [-13.52, 0.0, 12.6], [-9.66, 0.0, 12.6], [0.0, 0.0, 13.97], [-11.59, 0.0, 13.97], [-11.59, 1.93, 15.33], [-11.59, 5.8, 15.33], [-9.66, 5.8, 16.7], [-13.52, 5.8, 16.7], [-13.52, 0.0, 18.07], [-9.66, 0.0, 18.07], [-15.46, -0.03, 19.43], [-11.59, 7.69, 19.42], [-11.57, 1.88, 20.75], [-11.57, 5.77, 20.75], [-13.5, 2.0, 22.1], [-13.51, 5.6, 22.09], [-13.5, 7.66, 23.31], [-9.57, 7.66, 23.77], [-11.64, 7.48, 24.68], [-13.52, 1.93, 7.1], [-1.93, 3.62, 7.07], [-13.52, 4.12, 7.08], [-15.45, 0.0, 8.48], [-0.0, 3.86, 8.49], [-0.02, 5.79, 9.87], [-15.44, 1.93, 9.88], [-1.93, 5.8, 11.25], [-1.93, 1.93, 11.23], [-1.93, 3.86, 12.6], [-13.52, 3.86, 12.6], [-3.86, 3.86, 13.97], [0.0, 3.86, 13.97], [0.0, 5.8, 15.33], [0.0, 1.93, 15.33], [-13.52, 1.93, 16.7], [-1.93, 1.93, 16.7], [-1.93, 3.86, 18.07], [-13.52, 3.86, 18.07], [-3.86, 3.81, 19.42], [-15.47, 3.82, 19.44], [-15.47, 5.75, 20.78], [-15.49, 1.88, 20.81], [-1.95, 5.71, 22.13], [-1.97, 1.82, 22.17], [-1.86, 3.78, 23.52], [-13.23, 3.8, 23.49], [-15.2, 3.76, 24.65], [-1.93, 5.8, 7.1], [-5.79, 7.48, 7.07], [-1.93, 0.25, 7.08], [-3.86, 3.86, 8.48], [-3.86, 7.72, 8.49], [-3.88, 1.93, 9.87], [-3.85, 5.79, 9.88], [-5.79, 1.93, 11.25], [-5.8, 5.79, 11.23], [-5.8, 0.0, 12.6], [-1.93, 0.0, 12.6], [-7.73, 0.0, 13.97], [-3.86, 0.0, 13.97], [-3.86, 1.93, 15.33], [-3.86, 5.8, 15.33], [-1.93, 5.8, 16.7], [-5.8, 5.8, 16.7], [-5.8, 0.0, 18.07], [-1.93, 0.0, 18.07], [-7.74, 7.7, 19.49], [-3.84, -0.04, 19.39], [-3.85, 1.85, 20.76], [-3.84, 5.77, 20.73], [-5.64, 1.65, 22.28], [-5.66, 5.91, 22.21], [-5.84, -0.13, 23.79], [-2.15, -0.14, 23.58], [-3.96, -0.4, 25.21], [-5.34, 0.91, 48.79], [-6.76, 7.03, 48.91], [-3.84, 7.18, 48.12], [-9.38, 1.44, 47.74], [-6.3, 1.27, 46.94], [-7.83, 6.75, 47.11], [-10.68, 1.32, 46.45], [-3.33, 7.12, 46.38], [-3.56, 1.35, 46.24], [-11.18, 7.16, 46.5], [-12.61, 1.36, 45.65], [-4.96, 7.14, 45.38], [-5.16, 1.33, 45.08], [-12.77, 7.16, 45.16], [-9.54, 1.35, 45.1], [-1.71, 7.15, 45.44], [-6.87, 1.48, 44.35], [-14.51, 7.11, 44.5], [-11.85, 7.14, 43.65], [-4.23, 1.36, 43.55], [-0.82, 7.15, 43.88], [-8.51, 1.35, 43.56], [-8.76, 7.16, 43.26], [-1.12, 1.35, 43.45], [-2.46, 7.14, 42.45], [-10.19, 1.36, 42.45], [-10.49, 7.25, 42.34], [-2.75, 1.32, 42.34], [-5.82, 6.75, 41.84], [-13.55, 1.76, 41.86], [-15.07, 7.19, 41.78], [-7.35, 1.31, 41.77], [-12.08, 7.08, 41.09], [-4.36, 1.41, 41.09], [-9.61, 7.21, 40.55], [-1.88, 1.29, 40.55], [-6.62, 7.1, 39.85], [-14.34, 1.39, 39.86], [-0.42, 7.54, 39.79], [-8.15, 0.95, 39.78], [-11.21, 7.05, 39.3], [-3.49, 1.38, 39.3], [-3.77, 7.15, 39.19], [-11.49, 1.33, 39.19], [-12.94, 7.12, 38.34], [-5.21, 1.35, 38.33], [-5.47, 7.12, 38.0], [-13.2, 1.33, 38.01], [-9.83, 7.16, 38.01], [-2.11, 1.35, 38.01], [-7.18, 7.25, 37.22], [-14.91, 1.23, 37.23], [-12.27, 1.33, 36.45], [-4.53, 7.15, 36.45], [-1.18, 1.38, 36.46], [-8.91, 7.17, 36.45], [-9.16, 1.37, 36.12], [-1.43, 7.15, 36.12], [-2.87, 1.34, 35.27], [-10.6, 7.16, 35.27], [-10.89, 1.45, 35.16], [-3.16, 7.11, 35.16], [-6.23, 0.95, 34.66], [-13.96, 7.55, 34.68], [-15.48, 1.4, 34.6], [-7.76, 7.11, 34.59], [-12.49, 1.28, 33.91], [-4.76, 7.2, 33.91], [-10.01, 1.41, 33.37], [-2.29, 7.09, 33.37], [-7.03, 1.31, 32.67], [-14.75, 7.19, 32.68], [-0.82, 1.75, 32.61], [-8.55, 6.75, 32.6], [-11.61, 1.25, 32.12], [-3.9, 7.17, 32.12], [-4.25, 1.35, 31.99], [-11.85, 7.11, 31.99], [-13.33, 1.3, 31.18], [-5.6, 7.13, 31.06], [-5.86, 1.33, 30.71], [-13.62, 7.11, 30.85], [-10.23, 1.36, 30.83], [-2.47, 7.24, 30.91], [-7.59, 1.36, 30.01], [-15.28, 6.96, 30.21], [-12.68, 7.16, 29.18], [-4.94, 1.43, 29.13], [-1.5, 7.21, 29.27], [-9.32, 1.35, 29.33], [-9.51, 7.12, 28.85], [-1.7, 1.4, 28.81], [-3.22, 7.18, 28.28], [-10.86, 1.35, 28.04], [-11.29, 7.16, 28.04], [-3.51, 1.37, 28.03], [-14.37, 1.98, 27.46], [-0.47, 6.92, 27.72], [-12.02, 7.18, 26.35], [-3.82, 1.03, 26.26], [0.18, 2.23, 25.57], [-0.0, 7.6, 25.05], [-5.34, 4.77, 48.79], [-6.76, 3.16, 48.91], [-3.84, 3.31, 48.12], [-9.38, 5.3, 47.74], [-6.3, 5.14, 46.94], [-7.83, 2.88, 47.11], [-10.68, 5.18, 46.45], [-3.33, 3.26, 46.38], [-3.56, 5.21, 46.24], [-11.18, 3.29, 46.5], [-12.61, 5.22, 45.65], [-4.96, 3.28, 45.38], [-5.16, 5.19, 45.08], [-12.77, 3.29, 45.16], [-9.54, 5.22, 45.1], [-1.71, 3.29, 45.44], [-6.87, 5.34, 44.35], [-14.51, 3.25, 44.5], [-11.85, 3.28, 43.65], [-4.23, 5.22, 43.55], [-0.82, 3.29, 43.88], [-8.51, 5.22, 43.56], [-8.76, 3.3, 43.26], [-1.12, 5.21, 43.45], [-2.46, 3.28, 42.45], [-10.19, 5.23, 42.45], [-10.49, 3.38, 42.34], [-2.75, 5.18, 42.34], [-5.82, 2.89, 41.84], [-13.55, 5.62, 41.86], [-15.07, 3.33, 41.78], [-7.35, 5.17, 41.77], [-12.08, 3.22, 41.09], [-4.36, 5.27, 41.09], [-9.61, 3.34, 40.55], [-1.88, 5.16, 40.55], [-6.62, 3.24, 39.85], [-14.34, 5.26, 39.86], [-0.42, 3.68, 39.79], [-8.15, 4.81, 39.78], [-11.21, 3.18, 39.3], [-3.49, 5.24, 39.3], [-3.77, 3.29, 39.19], [-11.49, 5.2, 39.19], [-12.94, 3.26, 38.34], [-5.21, 5.21, 38.33], [-5.47, 3.26, 38.0], [-13.2, 5.19, 38.01], [-9.83, 3.3, 38.01], [-2.11, 5.21, 38.01], [-7.18, 3.38, 37.22], [-14.91, 5.09, 37.23], [-12.27, 5.19, 36.45], [-4.53, 3.28, 36.45], [-1.18, 5.24, 36.46], [-8.91, 3.31, 36.45], [-9.16, 5.24, 36.12], [-1.43, 3.28, 36.12], [-2.87, 5.21, 35.27], [-10.6, 3.3, 35.27], [-10.89, 5.31, 35.16], [-3.16, 3.25, 35.16], [-6.23, 4.82, 34.66], [-13.96, 3.69, 34.68], [-15.48, 5.26, 34.6], [-7.76, 3.24, 34.59], [-12.49, 5.15, 33.91], [-4.76, 3.34, 33.91], [-10.01, 5.28, 33.37], [-2.29, 3.23, 33.37], [-7.03, 5.17, 32.67], [-14.75, 3.32, 32.68], [-0.82, 5.61, 32.61], [-8.55, 2.88, 32.6], [-11.61, 5.11, 32.12], [-3.9, 3.31, 32.12], [-4.17, 5.2, 31.94], [-11.9, 3.25, 32.04], [-13.33, 5.18, 31.15], [-5.63, 3.29, 31.11], [-5.9, 5.19, 30.72], [-13.67, 3.23, 30.93], [-10.23, 5.17, 30.83], [-2.55, 3.16, 30.81], [-7.6, 5.24, 30.01], [-15.36, 3.02, 30.28], [-12.68, 3.23, 29.34], [-4.98, 5.16, 29.09], [-1.55, 3.33, 29.3], [-9.34, 5.15, 29.32], [-9.46, 3.27, 28.87], [-1.95, 5.21, 29.16], [-3.11, 3.34, 27.9], [-10.92, 5.17, 28.04], [-11.42, 3.27, 28.06], [-3.53, 5.34, 28.1], [-14.43, 5.48, 27.51], [-0.11, 3.69, 27.87], [-12.67, 3.11, 26.77], [-3.81, 5.73, 26.13], [-15.2, 5.28, 25.56], [-3.85, 3.6, 25.29]], "largest_force_eV_per_A": 0.048}, "notes_on_the_results": {"warnings": ["AlP's bare levels, and so the dipole, are those of its partly filled plane, and may be far from a real surface's. So may the line-up, where the crystals hardly bond.", "Bi₂Ti₄O₁₁'s bare levels, and so the dipole, are those of its partly filled plane, and may be far from a real surface's. So may the line-up, where the crystals hardly bond.", "The joined cell has rearranged, moving an atom of Al in AlP by 2.0 Å and an atom of Bi in Bi₂Ti₄O₁₁ by 2.6 Å, and another search could end elsewhere.", "The crystals have begun to react or mix, and the values include that. These atoms have lost at least half of their shortest bonds to their own crystal, and are bonded to the other: 2 O of Bi₂Ti₄O₁₁ (from Bi to Al).", "Alone, the slab of AlP has rearranged, moving an atom of Al by 1.3 Å. Its bare levels are that slab's, and the work is measured against it."]}, "run_times": ["structure search with the learned potential PET-MAD and D3 (316 atoms): 1,155 s on 16 vCPUs (AMD EPYC).", "r²SCAN+rVV10 potentials and edges of a bulk crystal in our DFT code, 2 runs (2 to 34 atoms): 12 to 15 s each on 16 vCPUs (AMD EPYC).", "HSE06 band edges of a bulk crystal in our DFT code (2 atoms): 4 s on 16 vCPUs (AMD EPYC).", "HSE06 band edges of a bulk crystal in our DFT code (34 atoms): 14 s on 60 vCPUs (AMD EPYC).", "r²SCAN+rVV10 relaxation of a slab in our DFT code, 6 runs (112 to 316 atoms): 61 to 3,987 s each on 16 vCPUs (Intel Xeon).", "r²SCAN+rVV10 single point of a slab in our DFT code, 2 runs (316 atoms): 251 to 533 s each on 60 vCPUs (AMD EPYC, Intel Xeon).", "r²SCAN+rVV10 single point of a slab in our DFT code, 3 runs (112 to 204 atoms): 64 to 313 s each on 16 vCPUs (Intel Xeon)."]}